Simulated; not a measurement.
{"solid": "ZrBr3", "about": "A crystal that was calculated as a possible film or rival in conductors' atomic layer deposition. It may be unstable, or no solid at these temperatures. It was relaxed from a database's structure, with no shaking. No other forms were searched, so this needn't be the lowest or the usual one.", "method": "Plane-wave PAW DFT, with no Hubbard U or spin–orbit coupling. rev-vdW-DF2 made the structures, and the other functionals are single points on those. Each energy had a search for lower electronic states, and is extrapolated to no smearing. optB88-vdW is close kin to rev-vdW-DF2, so their agreement shows little, and RPBE has no dispersion, which leaves layered and molecular crystals strained or unbound. Every functional's thermal terms come from rev-vdW-DF2's harmonic phonons (by phonopy), at a fixed volume, with no electronic, magnetic or configurational entropy. Melting, sublimation and other changes of phase are ignored.", "lab_check": "This sort of solid hasn't been checked against measurements here.", "formation_in_eV_an_atom": {"from": "solid Zr and Br₂ as an ideal gas at 1 bar", "static_energy": {"rev-vdW-DF2": -1.639, "r²SCAN+rVV10": -1.818, "optB88-vdW": -1.717, "RPBE": -1.376}, "agreement_on_that": "The methods agree on the sign, and range over 0.44 eV an atom, or 27% of their mean.", "enthalpy_at_298_K": {"rev-vdW-DF2": -1.624, "r²SCAN+rVV10": -1.803, "optB88-vdW": -1.702, "RPBE": -1.361}, "free_energy_at_200_°C": {"rev-vdW-DF2": -1.34, "r²SCAN+rVV10": -1.519, "optB88-vdW": -1.418, "RPBE": -1.077}, "free_energy_at_300_°C": {"rev-vdW-DF2": -1.283, "r²SCAN+rVV10": -1.462, "optB88-vdW": -1.36, "RPBE": -1.02}, "free_energy_at_400_°C": {"rev-vdW-DF2": -1.226, "r²SCAN+rVV10": -1.405, "optB88-vdW": -1.303, "RPBE": -0.963}}, "in_rev-vdW-DF2": {"space_group": "P6_3/mcm (193)", "volume_in_Å³_an_atom": 30.85, "shortest_distances_in_Å": {"Br–Zr": 2.7, "Zr–Zr": 3.096}, "structure": {"cell": {"a_Å": 6.783, "b_Å": 6.783, "c_Å": 6.192, "alpha": 90.0, "beta": 90.0, "gamma": 120.0}, "fractional_positions": "Zr 0.0000 0.0000 0.5000; Zr 0.0000 0.0000 0.0000; Br 0.6738 0.0000 0.7500; Br 0.6738 0.6738 0.2500; Br 0.3262 0.0000 0.2500; Br 0.3262 0.3262 0.7500; Br 0.0000 0.6738 0.7500; Br 0.0000 0.3262 0.2500"}, "phonons": {"atoms_in_the_supercell": 24, "highest_in_cm⁻¹_with_no_LO–TO_splitting": 247, "zero_point_energy_in_eV_an_atom": 0.022, "entropy_at_298_K_in_J/K_a_mole_of_formula_units": 174.9}}, "moments_in_μB": {"r²SCAN+rVV10": {"largest_on_an_atom": 0.13, "net_a_formula_unit": 0.17}, "RPBE": {"largest_on_an_atom": 0.11, "net_a_formula_unit": 0.14}}, "doubts": ["Only collinear magnetic orders that fit this cell were searched. Without a U these functionals describe such a salt's open d shells poorly.", "Some of these results are doubtful; see the notes after them."], "notes_on_the_results": {"doubts": ["2.8% of its modes are imaginary, down to 137i cm⁻¹, so either this structure would distort or the supercell or its k-mesh is too small. They count as 50 cm⁻¹, which makes its entropy doubtful."]}, "run_times": ["rev-vdW-DF2 relaxation of a crystal (8 atoms): 15 s on 16 vCPUs (AMD EPYC).", "rev-vdW-DF2 single point, with a search for lower electronic states (8 atoms): 9 s on 16 vCPUs (AMD EPYC).", "r²SCAN+rVV10 single point, with a search for lower electronic states (8 atoms): 18 s on 16 vCPUs (AMD EPYC).", "optB88-vdW single point, with a search for lower electronic states (8 atoms): 20 s on 16 vCPUs (Intel Xeon).", "RPBE single point, with a search for lower electronic states (8 atoms): 10 s on 16 vCPUs (AMD EPYC).", "rev-vdW-DF2 forces for phonopy's finite displacements, in the DFT code (24 atoms): 36 s on 16 vCPUs (Intel Xeon)."]}